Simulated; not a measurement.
{"property": "local vibrational modes of a defect", "host": "wurtzite ZnO", "formula": "ZnO", "defect": "Ag on a site of Zn paired with N on a site of O", "symbol": "Ag_Zn–N_O", "charge": "0", "space_group_of_the_host": "P6_3mc", "series": ["Local modes of N on a site of O paired with another defect, in wurtzite ZnO", "Local modes of Ag_Zn–N_O in wurtzite ZnO, by charge", "Local modes of Ag_Zn–N_O(0) across hosts"], "method": "Every value is calculated by DFT, and not measured, in the plane-wave PAW program VASP 6.6.1, and is in the meta-GGA r²SCAN unless it's under another method's name. The cell has 140 sites, on the lattice of r²SCAN in our DFT code, with one mean-value k-point, a cutoff of 500 eV and the PAW files Ag_sv_GW, N_GW_new, O_GW_new and Zn_GW. Each run began with a rough one in PBEsol. The form and spin that it starts from were the lowest at this charge in HSE06, in a search of many sites, shapes and spins in our DFT code, on an earlier build, in which this charge is stable for some Fermi levels. That leaves out states whose carrier spreads into the host's bands. Such a search misses a lower form in about 4% of cases. r²SCAN relaxed that start, and moved the light atom (N#1) by ±0.02 Å along three axes. The other force constants began as the perfect supercell's in r²SCAN, with guessed springs for new bonds. Those that a local mode needs were then calculated, by further moves along it, until at least 95% of it lay along calculated moves. That analysis is by our own code. To compare methods, r²SCAN, the screened hybrid HSE06 and the GGAs PBEsol and RPBE were each set to relax the defect in a cell of 72 sites with one k-point, and to move one light atom there along its stiffest axis. All keep that one lattice. Each method's own would change its values. There is no dispersion term, spin–orbit coupling, temperature or zero-point expansion of the lattice.", "lab_check": "For modes of heavier atoms, r²SCAN passed a check against 45 measured lines in semiconductors, with none in an oxide. It found no mode for one. Its harmonic values of the rest were 2.0% off on average and 9% at worst, and its changes between defects in one host were 8% off, with the right sign in 269 of the 270 that were over 3%. HSE06 was about 2% off, and PBEsol and RPBE 3 to 4% too low. Over both H and heavier atoms, 45 isotope shifts were 4.6% off. Most of the measured lines were read in abstracts, reviews and tables, and no mode in a gap of the host's bands was among them.", "known_error": "Most defects' modes in such crystals differ by under 3% between this cell and a smaller one. But among those for which the smaller was given up, as here, they differed by up to 15%, and no cell larger than this one was tried. Harder PAW files at 950 eV changed 115 defects' modes by 0.5% on average and 7% at most. Moving every atom changed three defects' by at most 0.2%. A mode near a band's edge can count as local in one cell and not in another, and one can be missed if it's weakly localised, above all in a gap, or if it lies mostly on a displaced neighbour. Under 1,000 cm⁻¹ HSE06's values, which come from its forces, are now and then rough. ", "definitions": "A local mode here lies outside the perfect crystal's phonon bands (over 1% above their top, or in a gap and 2.5% clear of them), and has at least 30% of its kinetic energy on the light atoms and their neighbours. The defect's other atoms may have modes of their own, which are given apart, and only where they were calculated and lie over 2% above the bands. The point group is that of the atoms within about 3 Å of the defect, to 0.05 Å. Modes that it makes degenerate are given as one, at their mean, since the cell's shape and its k-points can split them, and can lower the point group too. Wavenumbers are harmonic unless they're called anharmonic, and are for each element's commonest isotope. Whether a mode shows in infrared absorption or Raman scattering isn't calculated. A light atom's force constants and own wavenumbers are with every other atom held, along its three principal axes, and aren't lines of a spectrum. Its quartiles are those of the wavenumbers among which its kinetic energy along that axis is shared once all atoms move. Inside the host's bands these are rough, since they rest mostly on the perfect crystal's force constants, and are no sharp lines. A small v is a vacancy.", "notes": ["A smaller cell, of 72 sites, was tried first and given up. A light atom's bond came out 1.2% off the search's."], "structure_in_r²SCAN": {"shape": "One Ag lies on a 4-fold site of Zn, with 1 N at 2.05 Å and 3 O at 2.16 to 2.28 Å. One N lies on a 4-fold site of O, with 3 Zn at 1.93 to 1.98 Å and 1 Ag at 2.05 Å. Those two atoms are 2.06 Å apart.", "point_group": "C1", "atoms_Å": {"N#1": "0.000 0.000 0.000", "Zn#2": "-1.643 0.922 0.431", "Zn#3": "1.686 0.891 0.449", "Zn#4": "0.050 -1.924 0.455", "Ag#5": "0.109 -0.122 -2.049"}, "largest_force_left_eV/Å": 0.007}, "electrons_in_r²SCAN": {"net_spin_μB": 2, "moments_in_the_atoms'_spheres_μB": {"N#1": 0.64, "Zn#3": 0.05, "Zn#4": 0.06, "Ag#5": 0.39}, "least_gap_within_one_spin_at_the_k_point_eV": 0.3, "energies_of_other_net_spins_above_it_unrelaxed_with_72_sites_and_one_k_point_eV": {"0 μB, with every electron paired (opposed spins weren't tried, and may lie lower)": 0.3, "4 μB": 2.05}}, "top_of_the_host's_phonon_bands_in_r²SCAN": "584 cm⁻¹, from the force constants of a perfect cell of 140 sites. Those lack the long-range field of the longest longitudinal optical waves, which may lie higher, or in a gap. Without that field a gap among the optical bands can also close, and a mode in it then isn't listed.", "local_modes": "In r²SCAN none was found about N#1, whose motion is shared among the host's own modes, or only weakly localised.", "light_atoms_in_r²SCAN": [{"atom": "N#1", "neighbours_Å": {"Zn#2": 1.932, "Zn#3": 1.959, "Zn#4": 1.978, "Ag#5": 2.055}, "principal_axes": [{"axis": "-0.83 0.48 0.28", "force_constant_eV/Å²": 15.0, "own_wavenumber_cm⁻¹": 539, "quartiles_cm⁻¹": [560, 580, 580]}, {"axis": "0.56 0.69 0.46", "force_constant_eV/Å²": 10.7, "own_wavenumber_cm⁻¹": 457, "quartiles_cm⁻¹": [410, 480, 520]}, {"axis": "-0.03 -0.54 0.84", "force_constant_eV/Å²": 9.62, "own_wavenumber_cm⁻¹": 432, "quartiles_cm⁻¹": [410, 430, 470]}]}], "own_wavenumber_of_N#1_along_its_stiffest_axis": {"by_method_with_72_sites_and_one_k_point_cm⁻¹": {"r²SCAN": 542, "HSE06": 508, "PBEsol": 545, "RPBE": 566}, "methods'_range_as_%_of_their_mean": 10.9}, "bonds_by_method_with_72_sites_and_one_k_point_Å": {"mean from N#1 to Zn#2, Zn#3 and Zn#4": {"r²SCAN": 1.954, "HSE06": 2.004, "PBEsol": 1.939, "RPBE": 1.942}}, "host_crystal": {"primitive_cell_Å": ["3.2354 0.0000 0.0000", "-1.6177 2.8020 0.0000", "0.0000 0.0000 5.2115"], "supercell_matrices": {"140 sites": [[2, 4, -1], [1, -3, -1], [-4, -3, -1]], "72 sites": [[-1, -3, -1], [1, 3, -1], [3, 0, -1]]}}, "run_times": ["r²SCAN relaxation, force constants and local modes, in VASP, in the small cell (72 atoms): 5,705 s on 16 vCPUs (AMD EPYC).", "r²SCAN relaxation, force constants and local modes, in VASP, in the main cell (140 atoms): 19,088 s on 32 vCPUs (Intel Xeon).", "r²SCAN relaxation and displacements, in VASP, in the small cell (72 atoms): 2,642 s on 16 vCPUs (AMD EPYC).", "HSE06 relaxation and displacements, in VASP, in the small cell (72 atoms): 18,855 s on 32 vCPUs (AMD EPYC).", "PBEsol relaxation and displacements, in VASP, in the small cell (72 atoms): 1,265 s on 16 vCPUs (AMD EPYC).", "RPBE relaxation and displacements, in VASP, in the small cell (72 atoms): 2,080 s on 16 vCPUs (AMD EPYC).", "r²SCAN single point at another spin, in VASP, in the small cell, 2 runs (72 atoms): 212 to 327 s each on 16 vCPUs (AMD EPYC)."]}